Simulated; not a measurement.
{"formula": "Eu3P6O6N8", "space_group": "P-3", "property": "magnetic ground state among collinear orders", "method": {"name": "r²SCAN", "program": "dft", "known_error": "On compounds whose moments are Eu's in our tests, it told rightly whether a magnet has a net moment or is an antiferromagnet in 40 of 65, gave a net moment to 25 of the 51 antiferromagnets, and gave moments to all 6 that have no magnetic order."}, "notes": ["The moments are spins alone, and a site's is that within a sphere whose radius is about 0.4 of its atom's shortest bond.", "A label such as Eu1 counts that element's sites, in the structure's order.", "r²SCAN can make the volume of a compound of divalent Eu 5% too small.", "r²SCAN puts europium's filled 4f states too high, so the real gap may be much wider than r²SCAN's."], "caution": "Some of these results are doubtful; see the notes after them.", "values": {"magnetic_order": "ferromagnetic", "kind_of_order_is_decided_in_this_method": false, "net_moment_μB_per_formula_unit": 21.0, "magnetisation_T": 0.88, "site_moments_μB": {"Eu1": 6.83, "Eu2": 6.82}, "list_of_orders": [{"order": "parallel spins", "energy_meV_per_magnetic_atom": 0}, {"order": "spins opposed in 1/3 of the Eu1–Eu2 pairs at 4.28 Å, none of the Eu1–Eu1 pairs at 6.00 Å and none of the Eu2–Eu2 pairs at 6.00 Å", "energy_meV_per_magnetic_atom": 0.3}, {"order": "spins opposed in half of the Eu1–Eu2 pairs at 4.28 Å, none of the Eu1–Eu1 pairs at 6.00 Å and none of the Eu2–Eu2 pairs at 6.00 Å", "energy_meV_per_magnetic_atom": 0.4}, {"order": "spins opposed in none of the Eu1–Eu2 pairs at 4.28 Å, all of the Eu1–Eu1 pairs at 6.00 Å and all of the Eu2–Eu2 pairs at 6.00 Å", "energy_meV_per_magnetic_atom": 0.6}]}, "structure": {"cell": {"a": 7.306, "c": 6.002}, "sites": [["Eu", "1a", 0, 0, 0], ["Eu", "2d", "1/3", "2/3", 0.1183], ["P", "6g", 0.1762, 0.3982, 0.6107], ["O", "6g", 0.0739, 0.365, 0.8401], ["N", "2d", "1/3", "2/3", 0.5791], ["N", "6g", 0.028, 0.3302, 0.393]], "relaxed_in": "r²SCAN", "starting_structure": "a guess, made by putting other elements into another crystal's structure, and relaxing or resizing it with learned potentials"}, "ground_state": {"method": "r²SCAN", "program": "dft", "energy_above_hull_meV_per_atom": 0}, "notes_on_the_results": {"notes": ["By their coarse meshes of k-points, the list's energies can be several meV off.", "The lowest orders that were compared lie within 1 meV per magnetic atom of each other, so in this method the crystal would order only below about 10 K, if at all, unless other pairs of spins couple more strongly.", "The magnetic order is undecided, since the lowest states are too close to rank with confidence. One of them has opposed spins and no net moment, and the values are for another. The pairs that N bridges at over 140° are Eu–N–Eu at 6.00 Å (180°).", "This is the lowest state found from ten collinear starts. The list's distances and energies, per Eu, are from rougher runs with fewer k-points, on the structure relaxed from parallel spins. With the full k-points, and relaxed only where that promised a gain, the best other state lies 0.3 meV per Eu higher. The gap depends on the order: in r²SCAN and on the same k-points, another state, with opposed spins and no net moment, has a gap that is 0.12 eV wider. The list leaves out further states, from +0.5 up."]}}